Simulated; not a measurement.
{"formula": "HfCrC", "space_group": "P-62m", "property": "magnetocrystalline anisotropy and orbital moments", "method": {"name": "r²SCAN with spin–orbit coupling, in the projected form, by second variation, summed by tetrahedra, without the spins' canting", "program": "dft", "known_error": "On 20 ferromagnetic metals in our tests, given their measured structures and orders, it had the measured easy direction for 16 and the anisotropy constant within a factor of two for 10, but another order can reverse its sign. r²SCAN has no unique form for spins that can tilt. On 60 random magnets with small cells, in the DFT code but with smearing, older PAW data and coarser k-meshes, the spin–orbit part in its multicollinear form, which we trust less, differed from the projected form's by a median of 21%, and had the other sign for 6."}, "notes": ["With so heavy an element, second variation can be a third off a self-consistent result.", "The anisotropy is for 0 K, and includes the dipolar energy. We haven't tested the orbital moments against measurements.", "An element's sites are numbered as they come in the structure.", "The remaining notes are on the crystal's structure and ground state.", "r²SCAN can give a metal moments that are too large, or that the real one lacks, and can choose the wrong order."], "structure": {"cell": {"a": 6.16, "c": 3.207}, "sites": [["Hf", "3f", 0.409, 0, 0], ["Cr", "3g", 0.7619, 0, 0.5], ["C", "1a", 0, 0, 0], ["C", "2d", "1/3", "2/3", 0.5]], "relaxed_in": "r²SCAN", "starting_structure": "a guess, made by putting other elements into a known structure and scaling its cell"}, "values": {"anisotropy_constant_MJ_per_m3": -0.53, "anisotropy_energy_meV_per_magnetic_atom": -0.12, "easy_plane_at_right_angles_to": "c", "direction_is_clear_of_the_k_point_error": true, "field_that_turns_it_out_of_the_plane_T": 2.7, "spin_magnetisation_T": 0.49, "orbital_moments_μB": {"spins along c": {"Hf": -0.02, "Cr": -0.015}, "spins along a": {"Hf": -0.017, "Cr": -0.017}}}, "ground_state": {"method": "r²SCAN", "program": "dft", "energy_above_hull_meV_per_atom": 506, "magnetic_order": "ferromagnetic"}, "notes_on_the_results": {"notes": ["Spin–orbit coupling is added to the collinear state by second variation. In r²SCAN the spin moments within atomic spheres are Hf −0.11, Cr 1.53, C1 −0.12 μB.", "The spins lie in the plane at right angles to c. Along c they cost 0.116 meV per magnetic atom more, so K = −0.53 MJ/m³, to within about 0.03 from the k-points and how they are summed.", "In meV per magnetic atom, the energy along a less that along c is made of −0.122 from spin–orbit coupling in second variation with smearing, +0.011 from removing the smearing and −0.005 from the dipolar fields between the atoms (without a sample's shape). Half the change in each element's spin–orbit energy is Hf −0.039, Cr −0.064, C −0.001. That splits what two elements cause together equally between them, and would add up to the first part if second order were exact.", "Orbital moments are means over a site's atoms, projected on orthogonalised (Löwdin) atomic orbitals, in second variation, and positive where parallel to the atom's spin.", "As a magnet it has no easy axis, and so no magnetic hardness.", "The dipolar part is summed over the spin density of the run without spin–orbit coupling. It leaves out each atom's field on itself, taking an atom to be all the points that lie nearest to it. With touching spheres as the atoms, it would be −0.007 meV per magnetic atom, in place of −0.005.", "In its projected form, r²SCAN sees the spin density only along the direction that is being tested, so a tilt of the spins away from that direction has no exchange field. Symmetry lets the spins cant when they lie along some of these directions. The projected form leaves out the energy of that canting, which can exceed the whole anisotropy, and reverse its sign.", "The finest k-mesh has 3,456 points. The directions' energies are summed on it by tetrahedra, which have no smearing but converge more slowly with the k-mesh. The density, the spin and orbital moments and the elements' shares have a Gaussian smearing of 0.1 eV. The PAW data and the cutoff, of 528 eV, are the defaults of the DFT code."]}, "run_times": {"this_property": ["r²SCAN single point (9 atoms, 432 k-points, spin-polarised): 36 s on 4 vCPUs (Intel Xeon).", "NumPy and SciPy, dipolar sum over the spin density: 6 s on 4 vCPUs (Intel Xeon).", "r²SCAN single point with force-theorem magnetic anisotropy, continued from the converged state (9 atoms, 432 k-points, 3,456-point k-mesh for the non-self-consistent bands, spin-polarised): 5.2 min on 4 vCPUs (Intel Xeon).", "Together these used 23 vCPU-minutes."]}}